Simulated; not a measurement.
{"material": "Fd-3m LiZn(111) on Cm AlGa₃N₄(010) [wurtzite (11-20)]", "family": "metals on semiconductors and insulators", "design": {"substrate": "AlGa3N4", "film": "LiZn", "fit": 1}, "method": "One abrupt interface between two stoichiometric slabs in vacuum, at 0 K, with the film strained to the substrate. Indices are on the axes of each space group's standard setting. Each crystal was relaxed beforehand in r²SCAN+rVV10 in VASP. The learned potential PET-MAD ranked its faces and endings, and with D3 chose the arrangement, and but for magnetic metals and some other magnets set the film's thinning and inner displacements and each slab's far face, which DFT holds as they are. r²SCAN+rVV10 in our DFT code (PAW, 480 eV, dipole correction) relaxed up to 6 Å on each side of the interface, and the same atoms of each slab alone, for up to three pairs of endings. The values are those of the pair with the highest work of separation less the cost of its two cuts, which is the potential's less what the bare slabs gain in DFT. Band edges are those of the unstrained bulk crystals in HSE06, plus any spin–orbit shift from r²SCAN in VASP, lined up by the atoms' potentials in each slab's middle, and followed to the interface along any field there.", "check_against_measurements": {"summary": "The barriers were compared with published measurements on 249 pairs, whatever face was measured and with a pair's two barriers related by its measured gap, and were 0.45 eV off for electrons and 0.53 for holes (root mean square), with the largest misses on wide gaps. Their differences between two substrates under one metal beat predicting none, though for electrons only narrowly without the gaps of over 5 eV, but those between two metals on one substrate didn't: they were 0.44 eV off against 0.38, though 70% of those measured at 0.2 eV or more had the right sign. The works were compared with those of 62 pairs, mostly from liquid drops on ceramics or glass and then raised by 28% (the median by which the solid metals' calculated surface energies exceed their liquids' measured surface tensions), and were 0.76 J/m² too high on average, most of all on nitrides, SiC and diamond, and their differences were worse than predicting none (1.04 against 0.54 J/m²). The dipole is unchecked. Where two metals' barriers were calculated to differ by 0.65 eV or more, the measured difference was typically a third of that, so a ranking of metals is the calculation's, and may not hold in real contacts. The 25 electron barriers that were calculated at 0.6 eV or less, with 1.5 eV or more for holes, were 0.5 eV too low on average. About a fifth of the library was added after this comparison: most of its magnets, ordered alloys and semimetals, every crystal of over 24 atoms, and those with Pr, Nd or a noble gas. Eleven electron barriers with those metals, seven of them Cr's, were then 0.77 eV off, or 0.43 without Cr on BN, which was 2.2 eV too low. Three more were stopped unfinished.", "properties": {"electron barrier": {"bar": "missed, with an error in a change of substrate of 0.63 eV, against a bar of 0.40 and 1.31 for predicting no change", "least_change_taken_as_resolved": "0.65 eV"}, "hole barrier": {"bar": "missed, with an error in a change of substrate of 0.80 eV, against a bar of 0.40 and 1.71 for predicting no change", "least_change_taken_as_resolved": "0.8 eV"}}, "failed": {"a barrier's change between two metals on one substrate": "an error of 0.44 eV, against a bar of 0.40 and 0.38 for predicting no change", "work of separation": "an error in a change of 1.04 J/m², against a bar of 0.45 and 0.54 for predicting no change"}}, "known_limit": "Against measurements of liquid metals on crystals with a gap, this method's works of separation did worse than predicting no change. They are those of ideal, clean faces, and can be many times the measured ones, above all on diamond, SiC and nitrides. Our DFT code often warns that a k-mesh, which is shifted off Γ, lacks the crystal's symmetry. For 107 bulk crystals with that warning, the HSE06 gaps were within 0.1 eV of VASP's. Its effect on the slabs is untested.", "warnings": ["AlGa₃N₄ is a small ordered cell, which stands for a crystal whose mixed atoms are usually disordered. Its gap and band edges may differ from a random one's by a few tenths of an eV.", "Nothing tests how far the two crystals would react in time, or whether this interface could be grown. Other faces, endings or oxygen contents can give very different values."], "caution": "Some of these results are doubtful; see the notes after them.", "substrate": {"formula": "AlGa3N4", "space_group": "Cm", "lattice_lengths_A": [11.642, 3.161, 5.475], "face": "(010)", "cells_in_the_ending": 1, "outer_planes_before_relaxing": "AlGa₃N₄, AlGa₃N₄ at 1.6 Å", "on_the_relaxed_bare_face": "each element's outermost atom lies at a depth of 0.0 Å for N, 0.2 Å for Ga and 0.3 Å for Al", "hse06_gap_eV": 3.73, "r2scan_rvv10_gap_without_spin_orbit_coupling_eV": 2.87, "spin_orbit_coupling_included": true, "bare_ionisation_energy_eV": 6.68, "bare_electron_affinity_eV": 2.95}, "film": {"formula": "LiZn", "space_group": "Fd-3m", "lattice_lengths_A": [6.076, 6.076, 6.076], "face": "(111)", "cells_in_the_ending": 1, "outer_planes_before_relaxing": "Li, Zn at 0.9 Å, Zn at 1.8 Å, Li at 2.6 Å", "on_the_relaxed_bare_face": "each element's outermost atom lies at a depth of 0.0 Å for Li and 1.2 Å for Zn", "note": "The lattice lengths are the unstrained crystal's, and the bare levels the strained film's.", "bare_work_function_eV": 2.98}, "fit": "7 cells of LiZn(111) on 2 of AlGa₃N₄(010), with [12-3] along [001], in 112.5 Å² and 304 atoms; the film is strained by +4.4% and −3.7% in the plane and +0.4% along its normal", "values": {"electron_barrier_eV": 1.64, "hole_barrier_eV": 2.1, "work_of_separation_J_per_m2": 1.56, "shortest_distance_across_A": 1.82, "interface_dipole_eV": -1.61}, "standard_errors": {}, "definitions": {"electron_barrier_eV": "The substrate's conduction edge less the Fermi level.", "hole_barrier_eV": "The Fermi level less the substrate's valence edge.", "work_of_separation_J_per_m2": "The energy to part the interface into two relaxed slabs, with the film still strained.", "shortest_distance_across_A": "The shortest distance between an atom of the substrate and one of the film.", "interface_dipole_eV": "How far joining raises the film's levels against the substrate's, from where a common vacuum level puts them."}, "search": ["the learned potential PET-MAD, with D3's dispersion, relaxed 32 placings, and has a work of separation of 1.68 J/m² for this one", "AlGa₃N₄ ends, before relaxing and in one cell of its face, in AlGa₃N₄, AlGa₃N₄ at 1.6 Å", "LiZn ends, before relaxing and in one cell of its face, in Li, Zn at 0.9 Å, Zn at 1.8 Å, Li at 2.6 Å", "AlGa₃N₄'s indices are on its ordered cell's axes, and its (010) is the (11-20) face of its parent wurtzite"], "other_endings": [], "bonding": "shortest distance across 1.82 Å (Li–N, the film's atom first); contacts within 1.17 times their covalent radii and 0.7 Å of both atoms' shortest: Li–N 6.2 per nm² at 1.82–2.12 Å, Zn–N 1.8 per nm² at 2.04–2.19 Å, Li–Ga 2.7 per nm² at 2.53–2.64 Å, Zn–Ga 4.4 per nm² at 2.56–2.75 Å, Li–Al 0.9 per nm² at 2.59 Å, Zn–Al 1.8 per nm² at 2.67–2.75 Å", "structure": {"cell_A": [[-10.951, 0.0, 0.0], [-5.476, -10.274, 0.0], [0.0, 0.0, 46.08]], "symbols": "Ga Ga Ga Al N N N N Ga Ga Ga Al N N N N Ga Ga Ga Al N N N N Ga Ga Ga Al N N N N Ga Ga Ga Al N N N N Ga Ga Ga Al N N N N Ga Ga Ga Al N N N N Ga Ga Ga Al N N N N Ga Ga Ga Al N N N N Ga Ga Ga Al N N N N Ga Ga Ga Al N N N N Ga Ga Ga Al N N N N Ga Ga Ga Al N N N N Ga Ga Ga Al N N N N Ga Ga Ga Al N N N N Ga Ga Ga Al N N N N Ga Ga Ga Al N N N N Ga Ga Ga Al N N N N Ga Ga Ga Al N N N N Ga Ga Ga Al N N N N Ga Ga Ga Al N N N N Ga Ga Ga Al N N N N Ga Ga Ga Al N N N N Ga Ga Ga Al N N N N Li Zn Zn Li Li Zn Zn Li Li Zn Zn Li Li Zn Zn Li Li Zn Zn Li Li Zn Zn Li Li Zn Zn Li Li Zn Zn Li Li Zn Zn Li Li Zn Zn Li Li Zn Zn Li Li Zn Zn Li Li Zn Zn Li Li Zn Zn Li Li Zn Zn Li Li Zn Zn Li Li Zn Zn Li Li Zn Zn Li Li Zn Zn Li Li Zn Zn Li Li Zn Zn Li Li Zn Zn Li Li Zn Zn Li Li Zn Zn Li Li Zn Zn Li Li Zn Zn Li Li Zn Zn Li Li Zn Zn Li", "substrate_atoms": 192, "positions_from_the_learned_potential_A": [[-8.41, -5.25, 7.35], [-9.87, -7.83, 7.37], [-2.92, -0.1, 7.36], [-9.86, -2.66, 7.39], [-8.2, -7.06, 7.21], [-10.07, -9.63, 7.1], [-8.24, -1.91, 7.16], [-10.05, -4.42, 7.15], [-10.98, -10.27, 8.67], [-7.28, -2.55, 8.68], [-10.97, -5.12, 8.67], [-7.29, -7.69, 8.71], [-10.92, -1.95, 8.74], [-7.3, -4.49, 8.72], [-5.52, -7.07, 8.72], [-7.31, -9.58, 8.71], [-8.22, -5.14, 10.32], [-10.03, -7.69, 10.33], [-8.21, -10.26, 10.33], [-10.03, -2.56, 10.33], [-8.17, -7.1, 10.31], [-10.05, -9.64, 10.29], [-8.24, -1.94, 10.31], [-10.04, -4.46, 10.3], [-5.48, -0.0, 11.89], [-7.3, -2.56, 11.89], [-10.94, -5.12, 11.89], [-7.3, -7.69, 11.89], [-10.91, -1.96, 11.89], [-7.3, -4.5, 11.89], [-5.51, -7.07, 11.89], [-7.29, -9.58, 11.89], [-8.21, -5.14, 13.47], [-10.04, -7.69, 13.47], [-8.2, -10.25, 13.47], [-10.04, -2.55, 13.47], [-8.17, -7.1, 13.47], [-10.04, -9.64, 13.47], [-8.25, -1.93, 13.47], [-10.03, -4.45, 13.47], [-5.48, -0.0, 15.05], [-7.3, -2.56, 15.05], [-10.94, -5.12, 15.05], [-7.3, -7.69, 15.05], [-10.91, -1.96, 15.05], [-7.3, -4.5, 15.05], [-5.51, -7.07, 15.05], [-7.29, -9.58, 15.05], [-8.21, -5.14, 16.63], [-10.04, -7.69, 16.63], [-8.2, -10.25, 16.63], [-10.04, -2.55, 16.63], [-8.17, -7.1, 16.63], [-10.04, -9.64, 16.63], [-8.25, -1.93, 16.63], [-10.03, -4.45, 16.63], [-5.48, -0.0, 18.21], [-7.3, -2.56, 18.21], [-10.94, -5.12, 18.21], [-7.3, -7.69, 18.21], [-10.91, -1.96, 18.21], [-7.3, -4.5, 18.21], [-5.51, -7.07, 18.21], [-7.29, -9.58, 18.21], [-8.21, -5.13, 19.79], [-10.04, -7.69, 19.78], [-8.2, -10.25, 19.78], [-10.03, -2.56, 19.76], [-8.18, -7.09, 19.79], [-10.03, -9.63, 19.8], [-8.24, -1.94, 19.8], [-10.03, -4.46, 19.8], [-10.96, -10.26, 21.36], [-7.29, -2.56, 21.37], [-10.96, -5.12, 21.38], [-7.29, -7.68, 21.34], [-10.9, -1.97, 21.33], [-7.31, -4.51, 21.4], [-5.51, -7.06, 21.34], [-7.28, -9.58, 21.38], [-8.23, -5.11, 22.99], [-10.05, -7.69, 22.95], [-8.18, -10.24, 22.94], [-9.99, -2.57, 22.88], [-8.2, -7.09, 22.96], [-10.0, -9.63, 22.96], [-8.21, -1.95, 22.98], [-10.04, -4.46, 22.97], [-10.93, -10.27, 24.51], [-7.26, -2.54, 24.6], [-10.97, -5.08, 24.59], [-7.16, -7.81, 24.33], [-10.91, -1.93, 24.32], [-7.36, -4.48, 24.59], [-5.52, -7.09, 24.38], [-7.3, -9.63, 24.6], [-2.94, -5.25, 7.35], [-4.39, -7.83, 7.37], [-8.39, -0.1, 7.36], [-4.38, -2.66, 7.39], [-13.67, -7.06, 7.21], [-15.55, -9.63, 7.1], [-2.76, -1.91, 7.16], [-4.57, -4.42, 7.15], [-5.5, -10.27, 8.67], [-1.81, -2.55, 8.68], [-5.49, -5.12, 8.67], [-12.76, -7.69, 8.71], [-5.44, -1.95, 8.74], [-12.78, -4.49, 8.72], [-10.99, -7.07, 8.72], [-12.78, -9.58, 8.71], [-2.75, -5.14, 10.32], [-4.56, -7.69, 10.33], [-13.69, -10.26, 10.33], [-4.55, -2.56, 10.33], [-13.64, -7.1, 10.31], [-15.53, -9.64, 10.29], [-2.76, -1.94, 10.31], [-4.57, -4.46, 10.3], [-10.95, -0.0, 11.89], [-1.82, -2.56, 11.89], [-5.47, -5.12, 11.89], [-12.77, -7.69, 11.89], [-5.43, -1.96, 11.89], [-12.78, -4.5, 11.89], [-10.99, -7.07, 11.89], [-12.77, -9.58, 11.89], [-13.69, -5.14, 13.47], [-4.56, -7.69, 13.47], [-13.68, -10.25, 13.47], [-4.56, -2.55, 13.47], [-13.65, -7.1, 13.47], [-15.51, -9.64, 13.47], [-2.77, -1.93, 13.47], [-4.56, -4.45, 13.47], [-10.95, -0.0, 15.05], [-1.82, -2.56, 15.05], [-5.47, -5.12, 15.05], [-12.77, -7.69, 15.05], [-5.43, -1.96, 15.05], [-12.78, -4.5, 15.05], [-10.99, -7.07, 15.05], [-12.77, -9.58, 15.05], [-13.69, -5.14, 16.63], [-4.56, -7.69, 16.63], [-13.68, -10.25, 16.63], [-4.56, -2.55, 16.63], [-13.65, -7.1, 16.63], [-15.51, -9.64, 16.63], [-2.77, -1.93, 16.63], [-4.56, -4.45, 16.63], [-10.95, -0.0, 18.21], [-1.82, -2.56, 18.21], [-5.47, -5.12, 18.21], [-12.77, -7.69, 18.21], [-5.43, -1.96, 18.21], [-12.78, -4.5, 18.21], [-10.99, -7.07, 18.21], [-12.77, -9.58, 18.21], [-2.75, -5.13, 19.78], [-4.56, -7.7, 19.77], [-13.68, -10.26, 19.77], [-4.56, -2.55, 19.78], [-13.66, -7.09, 19.77], [-15.51, -9.64, 19.79], [-2.78, -1.92, 19.79], [-4.56, -4.45, 19.81], [-10.94, -0.01, 21.38], [-1.81, -2.55, 21.33], [-5.47, -5.12, 21.38], [-12.77, -7.7, 21.31], [-5.44, -1.95, 21.36], [-12.79, -4.49, 21.36], [-10.99, -7.08, 21.38], [-12.78, -9.59, 21.34], [-2.77, -5.13, 22.93], [-4.54, -7.71, 22.88], [-8.21, -0.01, 22.92], [-4.58, -2.53, 22.91], [-13.66, -7.07, 22.89], [-15.5, -9.64, 22.98], [-2.79, -1.92, 22.94], [-4.59, -4.43, 23.03], [-10.92, -0.07, 24.6], [-1.67, -2.61, 24.34], [-5.58, -5.22, 24.57], [-12.65, -7.78, 24.27], [-5.38, -1.96, 24.53], [-12.81, -4.47, 24.48], [-11.01, -7.02, 24.55], [-12.67, -9.57, 24.34], [-13.65, -5.85, 38.98], [-11.26, -5.33, 37.78], [-11.99, -7.74, 37.3], [-13.54, -5.76, 36.29], [-11.16, -5.24, 35.28], [-11.9, -7.66, 34.57], [-13.42, -5.67, 33.66], [-11.07, -5.18, 32.78], [-11.87, -7.63, 31.9], [-13.43, -5.67, 31.02], [-10.98, -5.12, 30.12], [-11.75, -7.55, 29.3], [-13.19, -5.46, 28.47], [-10.8, -4.89, 27.36], [-11.67, -7.36, 26.78], [-9.47, -7.01, 25.7], [-12.87, -10.25, 38.98], [-10.48, -9.73, 37.78], [-5.74, -1.87, 37.3], [-12.76, -10.17, 36.29], [-10.38, -9.65, 35.28], [-5.64, -1.79, 34.57], [-12.64, -10.07, 33.66], [-10.29, -9.58, 32.78], [-5.61, -1.76, 31.9], [-12.65, -10.07, 31.02], [-10.28, -9.57, 30.12], [-5.58, -1.73, 29.26], [-12.58, -9.95, 28.49], [-10.25, -9.47, 27.31], [-5.47, -1.66, 26.68], [-2.96, -0.69, 25.6], [-9.74, -7.32, 38.98], [-7.35, -6.79, 37.78], [-8.08, -9.2, 37.3], [-9.63, -7.23, 36.29], [-7.25, -6.71, 35.28], [-7.99, -9.13, 34.57], [-9.51, -7.14, 33.66], [-7.16, -6.65, 32.78], [-7.96, -9.1, 31.9], [-9.52, -7.14, 31.02], [-7.16, -6.61, 30.14], [-7.89, -9.06, 29.27], [-9.43, -7.09, 28.35], [-7.1, -6.55, 27.41], [-7.75, -8.89, 26.71], [-4.81, -8.03, 25.8], [-3.48, -1.44, 38.98], [-1.09, -0.92, 37.78], [-1.83, -3.33, 37.3], [-3.37, -1.36, 36.29], [-0.99, -0.84, 35.28], [-12.68, -3.26, 34.57], [-3.26, -1.27, 33.66], [-0.9, -0.78, 32.78], [-12.65, -3.23, 31.9], [-3.26, -1.27, 31.02], [-0.87, -0.73, 30.23], [-12.58, -3.12, 29.41], [-3.29, -1.09, 28.36], [-0.92, -0.6, 27.68], [-1.67, -2.93, 26.94], [-10.12, -2.4, 25.92], [-5.83, -8.78, 38.98], [-14.39, -8.26, 37.78], [-9.65, -0.4, 37.3], [-5.72, -8.7, 36.29], [-14.29, -8.18, 35.28], [-9.55, -0.32, 34.57], [-5.6, -8.61, 33.66], [-14.2, -8.11, 32.78], [-9.52, -0.29, 31.9], [-5.61, -8.6, 31.02], [-14.15, -8.05, 30.18], [-9.43, -0.19, 29.41], [-5.5, -8.38, 28.42], [-14.02, -7.8, 27.59], [-15.11, -10.25, 26.97], [-12.92, -9.89, 26.1], [-10.52, -2.91, 38.98], [-8.13, -2.39, 37.78], [-8.87, -4.8, 37.3], [-10.41, -2.83, 36.29], [-8.03, -2.31, 35.28], [-8.77, -4.72, 34.57], [-10.3, -2.73, 33.66], [-7.94, -2.24, 32.78], [-8.74, -4.69, 31.9], [-10.3, -2.73, 31.02], [-7.94, -2.22, 30.11], [-8.63, -4.6, 29.11], [-10.25, -2.53, 28.48], [-7.93, -2.01, 27.4], [-8.42, -4.53, 26.32], [-4.0, -3.37, 25.26], [-6.61, -4.38, 38.98], [-4.22, -3.86, 37.78], [-4.95, -6.27, 37.3], [-6.5, -4.3, 36.29], [-4.12, -3.77, 35.28], [-4.86, -6.19, 34.57], [-6.38, -4.2, 33.66], [-4.03, -3.71, 32.78], [-4.83, -6.16, 31.9], [-6.39, -4.2, 31.02], [-4.02, -3.67, 30.26], [-4.75, -6.05, 29.4], [-6.36, -4.05, 28.18], [-3.92, -3.53, 27.79], [-4.71, -5.76, 26.98], [-13.38, -5.4, 25.99]], "relaxed_positions_A": [[-8.41, -5.25, 7.35], [-9.87, -7.83, 7.37], [-2.92, -0.1, 7.36], [-9.86, -2.66, 7.39], [-8.2, -7.06, 7.21], [-10.07, -9.63, 7.1], [-8.24, -1.91, 7.16], [-10.05, -4.42, 7.15], [-10.98, -10.27, 8.67], [-7.28, -2.55, 8.68], [-10.97, -5.12, 8.67], [-7.29, -7.69, 8.71], [-10.92, -1.95, 8.74], [-7.3, -4.49, 8.72], [-5.52, -7.07, 8.72], [-7.31, -9.58, 8.71], [-8.22, -5.14, 10.32], [-10.03, -7.69, 10.33], [-8.21, -10.26, 10.33], [-10.03, -2.56, 10.33], [-8.17, -7.1, 10.31], [-10.05, -9.64, 10.29], [-8.24, -1.94, 10.31], [-10.04, -4.46, 10.3], [-5.48, -0.0, 11.89], [-7.3, -2.56, 11.89], [-10.94, -5.12, 11.89], [-7.3, -7.69, 11.89], [-10.91, -1.96, 11.89], [-7.3, -4.5, 11.89], [-5.51, -7.07, 11.89], [-7.29, -9.58, 11.89], [-8.21, -5.14, 13.47], [-10.04, -7.69, 13.47], [-8.2, -10.25, 13.47], [-10.04, -2.55, 13.47], [-8.17, -7.1, 13.47], [-10.04, -9.64, 13.47], [-8.25, -1.93, 13.47], [-10.03, -4.45, 13.47], [-5.48, -0.0, 15.05], [-7.3, -2.56, 15.05], [-10.94, -5.12, 15.05], [-7.3, -7.69, 15.05], [-10.91, -1.96, 15.05], [-7.3, -4.5, 15.05], [-5.51, -7.07, 15.05], [-7.29, -9.58, 15.05], [-8.21, -5.14, 16.63], [-10.04, -7.69, 16.63], [-8.2, -10.25, 16.63], [-10.04, -2.55, 16.63], [-8.17, -7.1, 16.63], [-10.04, -9.64, 16.63], [-8.25, -1.93, 16.63], [-10.03, -4.45, 16.63], [-5.48, -0.0, 18.21], [-7.3, -2.56, 18.21], [-10.94, -5.12, 18.21], [-7.3, -7.69, 18.21], [-10.91, -1.96, 18.21], [-7.3, -4.5, 18.21], [-5.51, -7.07, 18.21], [-7.29, -9.58, 18.21], [-8.21, -5.14, 19.8], [-10.04, -7.69, 19.79], [-8.2, -10.25, 19.8], [-10.03, -2.56, 19.77], [-8.18, -7.1, 19.78], [-10.03, -9.64, 19.79], [-8.24, -1.95, 19.8], [-10.03, -4.46, 19.8], [-10.96, -10.27, 21.38], [-7.29, -2.57, 21.39], [-10.95, -5.13, 21.39], [-7.3, -7.68, 21.35], [-10.9, -1.97, 21.32], [-7.31, -4.51, 21.39], [-5.51, -7.07, 21.33], [-7.28, -9.59, 21.38], [-8.22, -5.12, 23.0], [-10.05, -7.7, 22.97], [-8.18, -10.26, 22.96], [-10.0, -2.56, 22.9], [-8.21, -7.1, 22.95], [-10.0, -9.64, 22.96], [-8.21, -1.95, 22.99], [-10.03, -4.46, 22.96], [-10.92, -10.27, 24.54], [-7.28, -2.55, 24.63], [-10.96, -5.06, 24.6], [-7.18, -7.81, 24.33], [-10.93, -1.93, 24.32], [-7.36, -4.5, 24.61], [-5.53, -7.1, 24.36], [-7.3, -9.63, 24.61], [-2.94, -5.25, 7.35], [-4.39, -7.83, 7.37], [-8.39, -0.1, 7.36], [-4.38, -2.66, 7.39], [-13.67, -7.06, 7.21], [-15.55, -9.63, 7.1], [-2.76, -1.91, 7.16], [-4.57, -4.42, 7.15], [-5.5, -10.27, 8.67], [-1.81, -2.55, 8.68], [-5.49, -5.12, 8.67], [-12.76, -7.69, 8.71], [-5.44, -1.95, 8.74], [-12.78, -4.49, 8.72], [-10.99, -7.07, 8.72], [-12.78, -9.58, 8.71], [-2.75, -5.14, 10.32], [-4.56, -7.69, 10.33], [-13.69, -10.26, 10.33], [-4.55, -2.56, 10.33], [-13.64, -7.1, 10.31], [-15.53, -9.64, 10.29], [-2.76, -1.94, 10.31], [-4.57, -4.46, 10.3], [-10.95, -0.0, 11.89], [-1.82, -2.56, 11.89], [-5.47, -5.12, 11.89], [-12.77, -7.69, 11.89], [-5.43, -1.96, 11.89], [-12.78, -4.5, 11.89], [-10.99, -7.07, 11.89], [-12.77, -9.58, 11.89], [-13.69, -5.14, 13.47], [-4.56, -7.69, 13.47], [-13.68, -10.25, 13.47], [-4.56, -2.55, 13.47], [-13.65, -7.1, 13.47], [-15.51, -9.64, 13.47], [-2.77, -1.93, 13.47], [-4.56, -4.45, 13.47], [-10.95, -0.0, 15.05], [-1.82, -2.56, 15.05], [-5.47, -5.12, 15.05], [-12.77, -7.69, 15.05], [-5.43, -1.96, 15.05], [-12.78, -4.5, 15.05], [-10.99, -7.07, 15.05], [-12.77, -9.58, 15.05], [-13.69, -5.14, 16.63], [-4.56, -7.69, 16.63], [-13.68, -10.25, 16.63], [-4.56, -2.55, 16.63], [-13.65, -7.1, 16.63], [-15.51, -9.64, 16.63], [-2.77, -1.93, 16.63], [-4.56, -4.45, 16.63], [-10.95, -0.0, 18.21], [-1.82, -2.56, 18.21], [-5.47, -5.12, 18.21], [-12.77, -7.69, 18.21], [-5.43, -1.96, 18.21], [-12.78, -4.5, 18.21], [-10.99, -7.07, 18.21], [-12.77, -9.58, 18.21], [-2.75, -5.14, 19.78], [-4.56, -7.7, 19.77], [-13.68, -10.27, 19.78], [-4.56, -2.55, 19.79], [-13.66, -7.09, 19.77], [-15.51, -9.64, 19.79], [-2.77, -1.93, 19.79], [-4.56, -4.45, 19.8], [-10.93, -0.02, 21.39], [-1.81, -2.56, 21.35], [-5.47, -5.12, 21.4], [-12.77, -7.7, 21.32], [-5.44, -1.95, 21.36], [-12.79, -4.5, 21.35], [-10.99, -7.08, 21.37], [-12.77, -9.6, 21.34], [-2.77, -5.13, 22.93], [-4.54, -7.72, 22.88], [-8.2, -0.01, 22.95], [-4.59, -2.54, 22.93], [-13.67, -7.08, 22.88], [-15.5, -9.65, 22.97], [-2.8, -1.93, 22.94], [-4.59, -4.44, 23.02], [-10.9, -0.06, 24.63], [-1.7, -2.61, 24.41], [-5.56, -5.23, 24.6], [-12.67, -7.74, 24.3], [-5.39, -1.96, 24.55], [-12.8, -4.5, 24.46], [-10.99, -7.02, 24.54], [-12.66, -9.54, 24.35], [-13.66, -5.78, 39.06], [-11.28, -5.26, 37.87], [-12.01, -7.67, 37.39], [-13.56, -5.69, 36.38], [-11.17, -5.17, 35.37], [-11.92, -7.59, 34.65], [-13.44, -5.6, 33.75], [-11.09, -5.11, 32.87], [-11.88, -7.56, 31.99], [-13.44, -5.6, 31.11], [-11.0, -5.06, 30.21], [-11.75, -7.51, 29.37], [-13.19, -5.4, 28.55], [-10.82, -4.83, 27.33], [-11.71, -7.32, 26.84], [-9.5, -6.99, 25.77], [-12.88, -10.18, 39.06], [-10.49, -9.66, 37.87], [-5.75, -1.8, 37.39], [-12.77, -10.1, 36.38], [-10.39, -9.58, 35.37], [-5.66, -1.72, 34.65], [-12.66, -10.0, 33.75], [-10.31, -9.51, 32.87], [-5.63, -1.69, 31.99], [-12.66, -10.0, 31.11], [-10.27, -9.52, 30.19], [-5.6, -1.68, 29.3], [-12.58, -9.89, 28.55], [-10.24, -9.42, 27.27], [-5.46, -1.64, 26.71], [-2.96, -0.66, 25.67], [-9.75, -7.25, 39.06], [-7.37, -6.72, 37.87], [-8.1, -9.13, 37.39], [-9.65, -7.16, 36.38], [-7.26, -6.64, 35.37], [-8.01, -9.06, 34.65], [-9.53, -7.07, 33.75], [-7.18, -6.58, 32.87], [-7.97, -9.03, 31.99], [-9.53, -7.07, 31.11], [-7.17, -6.57, 30.23], [-7.89, -8.99, 29.33], [-9.46, -7.05, 28.43], [-7.07, -6.5, 27.52], [-7.75, -8.84, 26.73], [-4.81, -7.99, 25.82], [-3.5, -1.37, 39.06], [-1.11, -0.85, 37.87], [-1.84, -3.26, 37.39], [-3.39, -1.29, 36.38], [-1.0, -0.77, 35.37], [-12.7, -3.19, 34.65], [-3.27, -1.2, 33.75], [-0.92, -0.7, 32.87], [-12.67, -3.16, 31.99], [-3.28, -1.2, 31.11], [-0.87, -0.67, 30.32], [-12.56, -3.06, 29.48], [-3.3, -1.02, 28.44], [-0.91, -0.51, 27.8], [-1.69, -2.82, 26.99], [-10.11, -2.42, 25.92], [-5.84, -8.71, 39.06], [-14.41, -8.19, 37.87], [-9.66, -0.33, 37.39], [-5.73, -8.63, 36.38], [-14.3, -8.11, 35.37], [-9.57, -0.25, 34.65], [-5.62, -8.53, 33.75], [-14.22, -8.04, 32.87], [-9.54, -0.22, 31.99], [-5.62, -8.53, 31.11], [-14.16, -8.0, 30.24], [-9.42, -0.14, 29.42], [-5.47, -8.34, 28.49], [-14.04, -7.75, 27.63], [-15.13, -10.24, 26.93], [-12.91, -9.83, 26.13], [-10.54, -2.84, 39.06], [-8.15, -2.32, 37.87], [-8.88, -4.73, 37.39], [-10.43, -2.76, 36.38], [-8.04, -2.24, 35.37], [-8.79, -4.65, 34.65], [-10.31, -2.66, 33.75], [-7.96, -2.17, 32.87], [-8.76, -4.62, 31.99], [-10.32, -2.66, 31.11], [-7.94, -2.17, 30.18], [-8.66, -4.57, 29.17], [-10.26, -2.48, 28.54], [-7.93, -1.95, 27.39], [-8.39, -4.52, 26.37], [-4.0, -3.37, 25.31], [-6.62, -4.31, 39.06], [-4.24, -3.79, 37.87], [-4.97, -6.2, 37.39], [-6.52, -4.23, 36.38], [-4.13, -3.7, 35.37], [-4.88, -6.12, 34.65], [-6.4, -4.13, 33.75], [-4.05, -3.64, 32.87], [-4.84, -6.09, 31.99], [-6.4, -4.13, 31.11], [-4.01, -3.62, 30.34], [-4.75, -6.0, 29.44], [-6.39, -4.0, 28.29], [-3.93, -3.47, 27.87], [-4.71, -5.69, 26.97], [-13.36, -5.35, 26.03]], "largest_force_eV_per_A": 0.065}, "notes_on_the_results": {"warnings": ["The joined cell has rearranged, moving an atom of Li in LiZn by 2.6 Å, and another search could end elsewhere."]}, "run_times": ["structure search with the learned potential PET-MAD and D3 (304 atoms): 1,541 s on 16 vCPUs (AMD EPYC).", "r²SCAN+rVV10 potentials and edges of a bulk crystal in our DFT code (8 atoms): 8 s on 16 vCPUs (Intel Xeon).", "HSE06 band edges of a bulk crystal in our DFT code (8 atoms): 14 s on 16 vCPUs (Intel Xeon).", "r²SCAN+rVV10 relaxation of a slab in our DFT code, 3 runs (112 to 304 atoms): 85 to 977 s each on 16 vCPUs (AMD EPYC).", "r²SCAN+rVV10 single point of a slab in our DFT code (304 atoms): 430 s on 60 vCPUs (AMD EPYC).", "r²SCAN+rVV10 single point of a slab in our DFT code, 2 runs (112 to 192 atoms): 192 to 235 s each on 16 vCPUs (AMD EPYC, Intel Xeon)."]}